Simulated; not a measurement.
{"formula": "La5Ru2Te2", "space_group": "Cmce", "property": "Bader charges", "method": {"name": "r²SCAN+rVV10, with Bader's analysis of the density", "program": "our DFT code", "known_error": "In our tests on over 100 crystals, our DFT code's and VASP's mean charges of an element differed by 0.01 e in the median, and by about 0.3 e at most, in perchlorates, where our DFT code's match a calculation with all the electrons."}, "notes": ["Sites are numbered by element in the order of the structure's list, and are given only where an element's atoms differ by 0.05 e or more.", "A Bader charge is not an oxidation state: in a salt it's usually smaller, and in an alloy it also counts how the atoms share the space.", "Our own script averages the atoms' charges, and gives any maximum of the density on a bond between two like atoms of a non-metal or metalloid to those atoms.", "Electrons between the atoms, as in an electride, count as an atom's unless the density has a maximum there.", "The values leave out spin–orbit coupling."], "caution": "The crystal's structure or ground state is in some doubt; see the notes after the results.", "structure": {"cell": {"a": 16.222, "b": 8.059, "c": 8.032}, "sites": [["La", "4a", 0, 0, 0], ["La", "16g", 0.1161, 0.1629, 0.3381], ["Ru", "8f", 0, 0.1485, 0.6448], ["Te", "8d", 0.2078, 0, 0]], "relaxed_in": "r²SCAN+rVV10", "starting_structure": "a guess, made by putting other elements into a known structure and scaling its cell"}, "values": {"mean_charges_e": {"La": 1.24, "Ru": -1.79, "Te": -1.32}, "charges_of_unlike_sites_e": {"La1": 1.01, "La2": 1.3}, "mean_basin_volumes_Å3": {"La": 24.0, "Ru": 28.9, "Te": 42.2}}, "ground_state": {"method": "r²SCAN+rVV10", "program": "our DFT code", "energy_above_hull_meV_per_atom": 63, "magnetic_order": "ferromagnetic", "kind_of_order_is_decided_in_this_method": false}, "notes_on_the_results": {"notes": ["The remaining notes are on the crystal's structure and ground state.", "The magnetic order is undecided, since a rougher run with opposed spins, which are slight within the atomic spheres, ended near or below parallel spins and wasn't followed up. DFT often gives a metal weak moments that the real one lacks, so this one's may not be real."]}, "run_times": {"this_property": ["Our DFT code, r²SCAN+rVV10 single point with Bader charges (18 atoms, 162 k-points, spin-polarised): 2.6 min on 16 vCPUs (Intel Xeon)."]}}